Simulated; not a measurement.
{"material": "P6₃/mmc Ti(10-10) on P2/c YTaO₄(010)", "family": "metals on semiconductors and insulators", "design": {"substrate": "YTaO4", "film": "Ti", "fit": 1}, "method": "One abrupt interface between two stoichiometric slabs in vacuum, at 0 K, with the film strained to the substrate. Indices are on the axes of each space group's standard setting. Each crystal was relaxed beforehand in r²SCAN+rVV10 in VASP. The learned potential PET-MAD ranked its faces and endings, and with D3 chose the arrangement, and but for magnetic metals and some other magnets set the film's thinning and inner displacements and each slab's far face, which DFT holds as they are. r²SCAN+rVV10 in our DFT code (PAW, 480 eV, dipole correction) relaxed up to 6 Å on each side of the interface, and the same atoms of each slab alone, for up to three pairs of endings. The values are those of the pair with the highest work of separation less the cost of its two cuts, which is the potential's less what the bare slabs gain in DFT. Band edges are those of the unstrained bulk crystals in HSE06, plus any spin–orbit shift from r²SCAN in VASP, lined up by the atoms' potentials in each slab's middle, and followed to the interface along any field there.", "check_against_measurements": {"summary": "The barriers were compared with published measurements on 249 pairs, whatever face was measured and with a pair's two barriers related by its measured gap, and were 0.45 eV off for electrons and 0.53 for holes (root mean square), with the largest misses on wide gaps. Their differences between two substrates under one metal beat predicting none, though for electrons only narrowly without the gaps of over 5 eV, but those between two metals on one substrate didn't: they were 0.44 eV off against 0.38, though 70% of those measured at 0.2 eV or more had the right sign. The works were compared with those of 62 pairs, mostly from liquid drops on ceramics or glass and then raised by 28% (the median by which the solid metals' calculated surface energies exceed their liquids' measured surface tensions), and were 0.76 J/m² too high on average, most of all on nitrides, SiC and diamond, and their differences were worse than predicting none (1.04 against 0.54 J/m²). The dipole is unchecked. Where two metals' barriers were calculated to differ by 0.65 eV or more, the measured difference was typically a third of that, so a ranking of metals is the calculation's, and may not hold in real contacts. The 25 electron barriers that were calculated at 0.6 eV or less, with 1.5 eV or more for holes, were 0.5 eV too low on average. About a fifth of the library was added after this comparison: most of its magnets, ordered alloys and semimetals, every crystal of over 24 atoms, and those with Pr, Nd or a noble gas. Eleven electron barriers with those metals, seven of them Cr's, were then 0.77 eV off, or 0.43 without Cr on BN, which was 2.2 eV too low. Three more were stopped unfinished.", "properties": {"electron barrier": {"bar": "missed, with an error in a change of substrate of 0.63 eV, against a bar of 0.40 and 1.31 for predicting no change", "least_change_taken_as_resolved": "0.65 eV"}, "hole barrier": {"bar": "missed, with an error in a change of substrate of 0.80 eV, against a bar of 0.40 and 1.71 for predicting no change", "least_change_taken_as_resolved": "0.8 eV"}}, "failed": {"a barrier's change between two metals on one substrate": "an error of 0.44 eV, against a bar of 0.40 and 0.38 for predicting no change", "work of separation": "an error in a change of 1.04 J/m², against a bar of 0.45 and 0.54 for predicting no change"}}, "known_limit": "Against measurements of liquid metals on crystals with a gap, this method's works of separation did worse than predicting no change. They are those of ideal, clean faces, and can be many times the measured ones, above all on diamond, SiC and nitrides.", "warnings": ["Nothing tests how far the two crystals would react in time, or whether this interface could be grown. Other faces, endings or oxygen contents can give very different values."], "caution": "Some of these results are doubtful; see the notes after them.", "substrate": {"formula": "YTaO4", "space_group": "P2/c", "lattice_lengths_A": [5.108, 5.432, 5.293], "face": "(010)", "cells_in_the_ending": 1, "outer_planes_before_relaxing": "O₂, Y at 0.8 Å, Ta at 1.2 Å, O₂ at 1.9 Å", "on_the_relaxed_bare_face": "each element's outermost atom lies at a depth of 0.0 Å for O, 0.9 Å for Y and 1.1 Å for Ta", "hse06_gap_eV": 5.63, "r2scan_rvv10_gap_without_spin_orbit_coupling_eV": 4.56, "spin_orbit_coupling_included": true, "bare_ionisation_energy_eV": 8.67, "bare_electron_affinity_eV": 3.04}, "film": {"formula": "Ti", "space_group": "P6_3/mmc", "lattice_lengths_A": [2.93, 2.93, 4.638], "face": "(10-10)", "cells_in_the_ending": 1, "outer_planes_before_relaxing": "Ti, Ti at 0.8 Å, Ti at 2.5 Å", "note": "The lattice lengths are the unstrained crystal's, and the bare levels the strained film's.", "bare_work_function_eV": 3.92}, "fit": "4 cells of Ti(10-10) on 2 of YTaO₄(010), with [1-213] along [001], in 53.7 Å² and 136 atoms; the film is strained by +3.1% and −4.2% in the plane and −0.2% along its normal", "values": {"electron_barrier_eV": 1.27, "hole_barrier_eV": 4.36, "work_of_separation_J_per_m2": 2.16, "shortest_distance_across_A": 2.0, "interface_dipole_eV": -0.39}, "standard_errors": {}, "definitions": {"electron_barrier_eV": "The substrate's conduction edge less the Fermi level.", "hole_barrier_eV": "The Fermi level less the substrate's valence edge.", "work_of_separation_J_per_m2": "The energy to part the interface into two relaxed slabs, with the film still strained.", "shortest_distance_across_A": "The shortest distance between an atom of the substrate and one of the film.", "interface_dipole_eV": "How far joining raises the film's levels against the substrate's, from where a common vacuum level puts them."}, "search": ["the learned potential PET-MAD, with D3's dispersion, relaxed 32 placings, and has a work of separation of 2.40 J/m² for this one", "YTaO₄ ends, before relaxing and in one cell of its face, in O₂, Y at 0.8 Å, Ta at 1.2 Å, O₂ at 1.9 Å", "Ti ends, before relaxing and in one cell of its face, in Ti, Ti at 0.8 Å, Ti at 2.5 Å"], "other_endings": [], "bonding": "shortest distance across 2.00 Å (Ti–O, the film's atom first); contacts within 1.17 times their covalent radii and 0.7 Å of both atoms' shortest: Ti–O 22.3 per nm² at 2.00–2.25 Å, Ti–Ta 1.9 per nm² at 2.68 Å", "structure": {"cell_A": [[0.601, 5.258, 0.0], [-10.216, 0.0, 0.0], [0.0, 0.0, 46.08]], "symbols": "O O Y Ta O O O O Ta Y O O O O Y Ta O O O O Ta Y O O O O Y Ta O O O O Ta Y O O O O Y Ta O O O O Ta Y O O O O Y Ta O O O O Ta Y O O O O Y Ta O O O O Ta Y O O O O Y Ta O O O O Ta Y O O O O Y Ta O O O O Ta Y O O Ti Ti Ti Ti Ti Ti Ti Ti Ti Ti Ti Ti Ti Ti Ti Ti Ti Ti Ti Ti Ti Ti Ti Ti Ti Ti Ti Ti Ti Ti Ti Ti Ti Ti Ti Ti Ti Ti Ti Ti", "substrate_atoms": 96, "positions_from_the_learned_potential_A": [[-3.38, 2.41, 6.76], [-1.43, 0.23, 6.76], [0.45, 3.95, 7.71], [-2.41, 1.32, 7.87], [-3.77, 0.08, 8.61], [-1.04, 2.55, 8.62], [-0.78, 5.2, 9.42], [-3.43, 2.69, 9.42], [-2.1, 3.94, 10.11], [0.15, 1.32, 10.47], [-0.93, 3.13, 11.3], [-3.28, 4.76, 11.3], [-3.59, 2.11, 12.21], [-1.22, 0.52, 12.21], [0.45, 3.94, 13.03], [-2.4, 1.31, 13.42], [-3.74, 0.04, 14.14], [-1.07, 2.59, 14.14], [-0.77, 5.22, 14.81], [-3.43, 2.67, 14.81], [-2.1, 3.94, 15.54], [0.15, 1.31, 15.92], [-0.92, 3.15, 16.75], [-3.28, 4.74, 16.75], [-3.59, 2.11, 17.64], [-1.22, 0.52, 17.64], [0.45, 3.94, 18.46], [-2.4, 1.31, 18.85], [-3.74, 0.04, 19.57], [-1.07, 2.59, 19.57], [-0.77, 5.22, 20.25], [-3.43, 2.67, 20.25], [-2.1, 3.94, 20.97], [0.15, 1.31, 21.35], [-0.92, 3.15, 22.18], [-3.28, 4.74, 22.18], [-3.61, 2.09, 23.12], [-1.2, 0.57, 23.11], [-9.74, 3.94, 23.85], [-2.4, 1.35, 24.29], [-3.7, 0.01, 25.05], [-1.13, 2.69, 25.02], [-0.71, 5.23, 25.66], [-3.46, 2.63, 25.79], [-2.12, 4.05, 26.43], [-10.05, 1.35, 26.48], [-1.07, 2.86, 27.73], [-3.63, 4.57, 27.75], [-8.49, 2.41, 6.76], [-6.53, 0.23, 6.76], [-4.66, 3.95, 7.71], [-7.51, 1.32, 7.87], [-8.88, 0.08, 8.61], [-6.15, 2.55, 8.62], [-5.89, 5.2, 9.42], [-8.54, 2.69, 9.42], [-7.21, 3.94, 10.11], [-4.96, 1.32, 10.47], [-6.04, 3.13, 11.3], [-8.39, 4.76, 11.3], [-8.69, 2.11, 12.21], [-6.33, 0.52, 12.21], [-4.66, 3.94, 13.03], [-7.51, 1.31, 13.42], [-8.84, 0.04, 14.14], [-6.18, 2.59, 14.14], [-5.88, 5.22, 14.81], [-8.54, 2.67, 14.81], [-7.21, 3.94, 15.54], [-4.96, 1.31, 15.92], [-6.03, 3.15, 16.75], [-8.39, 4.74, 16.75], [-8.69, 2.11, 17.64], [-6.33, 0.52, 17.64], [-4.66, 3.94, 18.46], [-7.51, 1.31, 18.85], [-8.84, 0.04, 19.57], [-6.18, 2.59, 19.57], [-5.88, 5.22, 20.25], [-8.54, 2.67, 20.25], [-7.21, 3.94, 20.97], [-4.96, 1.31, 21.35], [-6.03, 3.15, 22.18], [-8.39, 4.74, 22.18], [-8.68, 2.07, 23.04], [-6.3, 0.54, 23.1], [-4.69, 3.94, 23.87], [-7.54, 1.29, 24.27], [-8.78, 0.0, 25.07], [-6.19, 2.53, 25.11], [-5.83, 5.05, 25.63], [-8.61, 2.7, 25.54], [-7.16, 3.83, 26.49], [-5.0, 1.2, 26.56], [-7.22, 2.08, 27.72], [-8.71, 4.49, 27.59], [-0.5, 1.9, 39.32], [-8.32, 0.59, 38.56], [-9.36, 2.57, 36.9], [-6.96, 1.26, 36.16], [-0.49, 1.91, 34.41], [-8.3, 0.6, 33.64], [-9.39, 2.55, 31.94], [-7.14, 1.17, 31.18], [-0.44, 1.86, 29.47], [-8.17, 0.55, 28.73], [-3.21, 0.59, 39.32], [-0.2, 4.53, 38.56], [-1.85, 1.25, 36.9], [-9.06, 5.2, 36.16], [-3.19, 0.59, 34.41], [-0.19, 4.54, 33.64], [-1.88, 1.24, 31.83], [-9.07, 5.16, 31.21], [-3.27, 0.4, 29.32], [-0.16, 4.48, 28.74], [-5.31, 4.53, 39.32], [-2.91, 3.22, 38.56], [-3.95, 5.2, 36.9], [-1.55, 3.89, 36.16], [-5.29, 4.54, 34.41], [-2.89, 3.23, 33.64], [-4.61, 0.02, 31.82], [-1.54, 3.9, 31.2], [-5.19, 4.5, 29.14], [-2.84, 2.99, 28.82], [-8.01, 3.22, 39.32], [-5.61, 1.9, 38.56], [-6.66, 3.88, 36.9], [-4.25, 2.57, 36.16], [-8.0, 3.22, 34.41], [-5.6, 1.91, 33.64], [-6.62, 3.8, 31.74], [-4.1, 2.67, 31.2], [-8.09, 3.23, 29.27], [-5.77, 2.06, 29.23]], "relaxed_positions_A": [[-3.38, 2.41, 6.76], [-1.43, 0.23, 6.76], [0.45, 3.95, 7.71], [-2.41, 1.32, 7.87], [-3.77, 0.08, 8.61], [-1.04, 2.55, 8.62], [-0.78, 5.2, 9.42], [-3.43, 2.69, 9.42], [-2.1, 3.94, 10.11], [0.15, 1.32, 10.47], [-0.93, 3.13, 11.3], [-3.28, 4.76, 11.3], [-3.59, 2.11, 12.21], [-1.22, 0.52, 12.21], [0.45, 3.94, 13.03], [-2.4, 1.31, 13.42], [-3.74, 0.04, 14.14], [-1.07, 2.59, 14.14], [-0.77, 5.22, 14.81], [-3.43, 2.67, 14.81], [-2.1, 3.94, 15.54], [0.15, 1.31, 15.92], [-0.92, 3.15, 16.75], [-3.28, 4.74, 16.75], [-3.59, 2.11, 17.64], [-1.22, 0.52, 17.64], [0.45, 3.94, 18.46], [-2.4, 1.31, 18.85], [-3.74, 0.04, 19.57], [-1.07, 2.59, 19.57], [-0.77, 5.22, 20.25], [-3.43, 2.67, 20.25], [-2.1, 3.94, 20.97], [0.15, 1.31, 21.35], [-0.92, 3.15, 22.18], [-3.28, 4.74, 22.18], [-3.6, 2.1, 23.08], [-1.2, 0.56, 23.08], [-9.73, 3.94, 23.89], [-2.39, 1.35, 24.27], [-3.71, 0.05, 25.01], [-1.11, 2.67, 24.99], [-0.72, 5.24, 25.64], [-3.45, 2.67, 25.72], [-2.14, 4.04, 26.41], [-10.07, 1.36, 26.49], [-1.09, 2.86, 27.7], [-3.62, 4.67, 27.73], [-8.49, 2.41, 6.76], [-6.53, 0.23, 6.76], [-4.66, 3.95, 7.71], [-7.51, 1.32, 7.87], [-8.88, 0.08, 8.61], [-6.15, 2.55, 8.62], [-5.89, 5.2, 9.42], [-8.54, 2.69, 9.42], [-7.21, 3.94, 10.11], [-4.96, 1.32, 10.47], [-6.04, 3.13, 11.3], [-8.39, 4.76, 11.3], [-8.69, 2.11, 12.21], [-6.33, 0.52, 12.21], [-4.66, 3.94, 13.03], [-7.51, 1.31, 13.42], [-8.84, 0.04, 14.14], [-6.18, 2.59, 14.14], [-5.88, 5.22, 14.81], [-8.54, 2.67, 14.81], [-7.21, 3.94, 15.54], [-4.96, 1.31, 15.92], [-6.03, 3.15, 16.75], [-8.39, 4.74, 16.75], [-8.69, 2.11, 17.64], [-6.33, 0.52, 17.64], [-4.66, 3.94, 18.46], [-7.51, 1.31, 18.85], [-8.84, 0.04, 19.57], [-6.18, 2.59, 19.57], [-5.88, 5.22, 20.25], [-8.54, 2.67, 20.25], [-7.21, 3.94, 20.97], [-4.96, 1.31, 21.35], [-6.03, 3.15, 22.18], [-8.39, 4.74, 22.18], [-8.68, 2.07, 23.04], [-6.31, 0.54, 23.08], [-4.69, 3.94, 23.9], [-7.54, 1.29, 24.3], [-8.79, 0.01, 25.07], [-6.19, 2.52, 25.1], [-5.82, 5.05, 25.61], [-8.6, 2.7, 25.55], [-7.13, 3.81, 26.56], [-4.99, 1.21, 26.54], [-7.32, 2.11, 27.74], [-8.69, 4.49, 27.63], [-0.46, 1.97, 39.38], [-8.28, 0.66, 38.62], [-9.32, 2.64, 36.96], [-6.92, 1.33, 36.22], [-0.45, 1.98, 34.47], [-8.26, 0.67, 33.7], [-9.3, 2.66, 31.99], [-6.97, 1.23, 31.21], [-0.6, 1.84, 29.43], [-8.14, 0.54, 28.74], [-3.17, 0.66, 39.38], [-0.17, 4.6, 38.62], [-1.81, 1.32, 36.96], [-9.02, 5.27, 36.22], [-3.15, 0.66, 34.47], [-0.15, 4.61, 33.7], [-1.84, 1.34, 31.95], [-9.03, 5.31, 31.25], [-3.27, 0.55, 29.38], [-0.14, 4.47, 28.75], [-5.27, 4.6, 39.38], [-2.87, 3.29, 38.62], [-3.91, 5.27, 36.96], [-1.51, 3.96, 36.22], [-5.26, 4.61, 34.47], [-2.85, 3.3, 33.7], [-4.5, 0.04, 31.89], [-1.43, 4.0, 31.22], [-5.19, 4.6, 29.11], [-2.8, 3.17, 28.85], [-7.98, 3.29, 39.38], [-5.57, 1.97, 38.62], [-6.62, 3.95, 36.96], [-4.22, 2.64, 36.22], [-7.96, 3.29, 34.47], [-5.56, 1.98, 33.7], [-6.61, 3.88, 31.76], [-4.13, 2.69, 31.19], [-8.26, 3.17, 29.41], [-5.83, 2.21, 29.13]], "largest_force_eV_per_A": 0.057}, "notes_on_the_results": {"warnings": ["The joined cell has rearranged, moving an atom of O in YTaO₄ by 1.7 Å, and another search could end elsewhere."]}, "run_times": ["structure search with the learned potential PET-MAD and D3 (136 atoms): 232 s on 16 vCPUs (AMD EPYC).", "r²SCAN+rVV10 potentials and edges of a bulk crystal in our DFT code (12 atoms): 4 s on 16 vCPUs (AMD EPYC).", "HSE06 band edges of a bulk crystal in our DFT code (12 atoms): 12 s on 16 vCPUs (AMD EPYC).", "r²SCAN+rVV10 relaxation of a slab in our DFT code, 3 runs (40 to 136 atoms): 81 to 1,377 s each on 16 vCPUs (AMD EPYC, Intel Xeon).", "r²SCAN+rVV10 single point of a slab in our DFT code, 3 runs (40 to 136 atoms): 83 to 491 s each on 16 vCPUs (AMD EPYC, Intel Xeon)."]}